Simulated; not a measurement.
{"series": "Wet etching by OH⁻ with N(CH₃)₄⁺, with 3 further water molecules: Si–H on cages cut from silicon", "what_changes": "the site", "about": "These values are gathered from the members' own records, and the series may have further members that aren't given here. A pair of members is compared in the methods that have both. The methods disagree on it if two put it in opposite orders, each by more than any stated margin, and it's otherwise too close to tell if one is within that margin. Signs are counted likewise. A percentage is null where the mean size is within the margin. Agreement between methods doesn't show that they're right.", "quantities": [{"quantity": "the free-energy barrier at 25 °C, in kJ/mol, as the largest rise from the separate reactants, their complex or an intermediate", "methods_and_checks": ["Each cluster is a free molecule, whose name gives the bond that breaks after a dash, or as atoms 1 and 2 of its SMILES, and one step's rate isn't a film's etch rate. The functionals' values are def2-TZVPD single points by PySCF 2.15.1, in SMD water unless another continuum is named, on B3LYP-D4's structures, which a learned potential proposed, and with B3LYP-D4's vibrations. Any CCSD(T) is Psi4 1.11's DLPNO, with MP2's correction to the basis limit and ωB97M-V's solvation. The separate reactants are the cluster alone, and the etchant with its waters, each at 1 mol/L but for water, which is pure. Every method's barrier is along the path whose top is the lowest found by ωB97M-V, though it may start from a minimum beside that path, and every method's highest free energy is on that same path, which needn't be the lowest by the other methods. These calculations missed their check against measurements. ωB97M-V's barriers are 13 kJ/mol (17%) off on average for molecules in water, and order 49 of 53 clearly different pairs rightly, but its differences are about as far off as the measured ones are large. Against films' etch rates it's 27 kJ/mol (30%) off for Si, Ge and their compounds, and 44 (54%) too low for metals' oxides. It orders only 24 of 35 clear pairs of films rightly, and wrongly makes nitride faster than silica in dilute HF, and Ge slower than Si in H₂O₂.", "Water's own path also runs in such a bath, so a barrier above water's doesn't mean that this etchant slows the step.", "The etchant's parts start together, and the cost of bringing them together from a dilute bath is left out."], "members": [{"member": "Si–H at a corner of a ten-atom cage cut from silicon and capped with H, as on a (111) face", "note": "Associative. Its zero leaves out the coming together of C₄H₁₂N⁺ and OH⁻ from a dilute bath, whose free energy is +6 kJ/mol by ωB97M-V at 1 mol/L, from three waters round each.", "ωB97M-V": 70.1, "PBE0-D3(BJ)": 67.1, "r²SCAN-D4": 69.5, "LC-ωPBE-D3(BJ)": 76.9, "ωB97M-V in C-PCM": 72.7}, {"member": "SiH–H on an edge of a ten-atom cage cut from silicon and capped with H, as on a (100) face", "note": "Associative. Its zero leaves out the coming together of C₄H₁₂N⁺ and OH⁻ from a dilute bath, whose free energy is +6 kJ/mol by ωB97M-V at 1 mol/L, from three waters round each. Its record lists a doubt.", "ωB97M-V": 51.0, "PBE0-D3(BJ)": 53.7, "r²SCAN-D4": 54.5, "LC-ωPBE-D3(BJ)": 57.4, "ωB97M-V in C-PCM": 54.0}, {"member": "Si(OH)–H on an edge of a ten-atom cage cut from silicon and capped with H, as on a (100) face", "note": "Associative. Its zero leaves out the coming together of C₄H₁₂N⁺ and OH⁻ from a dilute bath, whose free energy is +6 kJ/mol by ωB97M-V at 1 mol/L, from three waters round each.", "ωB97M-V": 48.3, "PBE0-D3(BJ)": 56.6, "r²SCAN-D4": 57.6, "LC-ωPBE-D3(BJ)": 50.9, "ωB97M-V in C-PCM": 50.8}, {"member": "Si–H on the dimer of a nine-atom cage cut from Si(100) and capped with H", "note": "Associative. Its zero leaves out the coming together of C₄H₁₂N⁺ and OH⁻ from a dilute bath, whose free energy is +6 kJ/mol by ωB97M-V at 1 mol/L, from three waters round each.", "ωB97M-V": 65.8, "PBE0-D3(BJ)": 59.5, "r²SCAN-D4": 52.8, "LC-ωPBE-D3(BJ)": 70.7, "ωB97M-V in C-PCM": 57.9}], "agreement": {"margin": 4.0, "all methods": {"on_each_member's_sign": {"agree": 4, "disagree": 0}, "on_each_pair's_order": {"agree": 3, "disagree": 1, "too_close_to_tell": 2}}, "PBE0-D3(BJ) against ωB97M-V": {"on_each_member's_sign": {"agree": 4, "disagree": 0}, "on_each_pair's_order": {"agree": 4, "disagree": 0, "too_close_to_tell": 2}, "mean_difference": 0.425, "mean_absolute_difference_as_percent_of_the_mean_size": 8.6, "mean_absolute_difference_in_changes_between_members_as_percent_of_their_mean_size": 61.7}, "r²SCAN-D4 against ωB97M-V": {"on_each_member's_sign": {"agree": 4, "disagree": 0}, "on_each_pair's_order": {"agree": 3, "disagree": 1, "too_close_to_tell": 2}, "mean_difference": -0.2, "mean_absolute_difference_as_percent_of_the_mean_size": 11.2, "mean_absolute_difference_in_changes_between_members_as_percent_of_their_mean_size": 88.5}, "LC-ωPBE-D3(BJ) against ωB97M-V": {"on_each_member's_sign": {"agree": 4, "disagree": 0}, "on_each_pair's_order": {"agree": 5, "disagree": 0, "too_close_to_tell": 1}, "mean_difference": 5.18, "mean_absolute_difference_as_percent_of_the_mean_size": 8.8, "mean_absolute_difference_in_changes_between_members_as_percent_of_their_mean_size": 17.6}, "ωB97M-V in C-PCM against ωB97M-V": {"on_each_member's_sign": {"agree": 4, "disagree": 0}, "on_each_pair's_order": {"agree": 4, "disagree": 0, "too_close_to_tell": 2}, "mean_difference": 0.05, "mean_absolute_difference_as_percent_of_the_mean_size": 6.8, "mean_absolute_difference_in_changes_between_members_as_percent_of_their_mean_size": 40.9}}}, {"quantity": "the path's highest free energy above the separate reactants at 25 °C, in kJ/mol", "methods_and_checks": ["Each cluster is a free molecule, whose name gives the bond that breaks after a dash, or as atoms 1 and 2 of its SMILES, and one step's rate isn't a film's etch rate. The functionals' values are def2-TZVPD single points by PySCF 2.15.1, in SMD water unless another continuum is named, on B3LYP-D4's structures, which a learned potential proposed, and with B3LYP-D4's vibrations. Any CCSD(T) is Psi4 1.11's DLPNO, with MP2's correction to the basis limit and ωB97M-V's solvation. The separate reactants are the cluster alone, and the etchant with its waters, each at 1 mol/L but for water, which is pure. Every method's barrier is along the path whose top is the lowest found by ωB97M-V, though it may start from a minimum beside that path, and every method's highest free energy is on that same path, which needn't be the lowest by the other methods. These calculations missed their check against measurements. ωB97M-V's barriers are 13 kJ/mol (17%) off on average for molecules in water, and order 49 of 53 clearly different pairs rightly, but its differences are about as far off as the measured ones are large. Against films' etch rates it's 27 kJ/mol (30%) off for Si, Ge and their compounds, and 44 (54%) too low for metals' oxides. It orders only 24 of 35 clear pairs of films rightly, and wrongly makes nitride faster than silica in dilute HF, and Ge slower than Si in H₂O₂.", "Water's own path also runs in such a bath, so a barrier above water's doesn't mean that this etchant slows the step.", "The etchant's parts start together, and the cost of bringing them together from a dilute bath is left out."], "members": [{"member": "Si–H at a corner of a ten-atom cage cut from silicon and capped with H, as on a (111) face", "ωB97M-V": 70.1, "PBE0-D3(BJ)": 67.1, "r²SCAN-D4": 69.5, "LC-ωPBE-D3(BJ)": 76.9, "ωB97M-V in C-PCM": 72.7}, {"member": "SiH–H on an edge of a ten-atom cage cut from silicon and capped with H, as on a (100) face", "ωB97M-V": 51.0, "PBE0-D3(BJ)": 53.7, "r²SCAN-D4": 54.5, "LC-ωPBE-D3(BJ)": 57.4, "ωB97M-V in C-PCM": 54.0}, {"member": "Si(OH)–H on an edge of a ten-atom cage cut from silicon and capped with H, as on a (100) face", "ωB97M-V": 25.0, "PBE0-D3(BJ)": 32.0, "r²SCAN-D4": 32.1, "LC-ωPBE-D3(BJ)": 32.2, "ωB97M-V in C-PCM": 30.8}, {"member": "Si–H on the dimer of a nine-atom cage cut from Si(100) and capped with H", "ωB97M-V": 65.8, "PBE0-D3(BJ)": 59.5, "r²SCAN-D4": 52.8, "LC-ωPBE-D3(BJ)": 70.7, "ωB97M-V in C-PCM": 57.9}], "agreement": {"margin": 4.0, "all methods": {"on_each_member's_sign": {"agree": 4, "disagree": 0}, "on_each_pair's_order": {"agree": 5, "disagree": 0, "too_close_to_tell": 1}}, "PBE0-D3(BJ) against ωB97M-V": {"on_each_member's_sign": {"agree": 4, "disagree": 0}, "on_each_pair's_order": {"agree": 6, "disagree": 0}, "mean_difference": 0.1, "mean_absolute_difference_as_percent_of_the_mean_size": 9.0, "mean_absolute_difference_in_changes_between_members_as_percent_of_their_mean_size": 30.4}, "r²SCAN-D4 against ωB97M-V": {"on_each_member's_sign": {"agree": 4, "disagree": 0}, "on_each_pair's_order": {"agree": 5, "disagree": 0, "too_close_to_tell": 1}, "mean_difference": -0.75, "mean_absolute_difference_as_percent_of_the_mean_size": 11.4, "mean_absolute_difference_in_changes_between_members_as_percent_of_their_mean_size": 42.9}, "LC-ωPBE-D3(BJ) against ωB97M-V": {"on_each_member's_sign": {"agree": 4, "disagree": 0}, "on_each_pair's_order": {"agree": 6, "disagree": 0}, "mean_difference": 6.33, "mean_absolute_difference_as_percent_of_the_mean_size": 11.9, "mean_absolute_difference_in_changes_between_members_as_percent_of_their_mean_size": 4.9}, "ωB97M-V in C-PCM against ωB97M-V": {"on_each_member's_sign": {"agree": 4, "disagree": 0}, "on_each_pair's_order": {"agree": 5, "disagree": 0, "too_close_to_tell": 1}, "mean_difference": 0.875, "mean_absolute_difference_as_percent_of_the_mean_size": 9.1, "mean_absolute_difference_in_changes_between_members_as_percent_of_their_mean_size": 27.6}}}]}